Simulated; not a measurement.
{"series": "Local modes of N_S(0) across hosts", "what_changes": "the host", "about": "These values are gathered from the members' own records, and the series may have further members that aren't given here. A pair of members is compared in the methods that have both. The methods disagree on it if two put it in opposite orders, each by more than any stated margin, and it's otherwise too close to tell if one is within that margin. Signs are counted likewise. A percentage is null where the mean size is within the margin. Agreement between methods doesn't show that they're right.", "quantities": [{"quantity": "the harmonic wavenumber of the highest local vibrational mode of the defect's light atoms and their neighbours, in cm⁻¹", "methods_and_checks": ["Plane-wave PAW DFT in VASP, by finite displacements, in cells of 64 to 224 sites. Each method relaxes the defect itself, on one fixed lattice. A mode counts as local only outside the host's phonon bands, so a defect with none may still vibrate faster than one whose mode lies in a gap between them. Another method's value is for the mode that is highest in r²SCAN, though it may not be that method's own highest. It's r²SCAN's value times their ratio, which may be from a smaller cell or fewer k-points. A small v is a vacancy. For modes of heavier atoms, r²SCAN passed a check against 45 measured lines in semiconductors, with none in an oxide. It found no mode for one. Its harmonic values of the rest were 2.0% off on average and 9% at worst, and its changes between defects in one host were 8% off, with the right sign in 269 of the 270 that were over 3%. HSE06 was about 2% off, and PBEsol and RPBE 3 to 4% too low."], "members": [{"member": "bulk 2H-MoS₂", "note": "In r²SCAN it lies 26% above the host's phonon bands. The light atom with the largest share is N (87%), which is nearest to Mo at 2.00 Å and Mo at 2.01 Å.", "r²SCAN": 598.0, "HSE06": 613.0, "PBEsol": 584.0, "RPBE": 576.0}, {"member": "bulk 2H-WS₂", "note": "In r²SCAN it lies 37% above the host's phonon bands. The light atom with the largest share is N (91%), which is nearest to W at 2.01 Å and W at 2.01 Å.", "r²SCAN": 615.0, "HSE06": 626.0, "PBEsol": 600.0, "RPBE": 594.0}], "agreement": {"margin": 10.0, "all methods": {"on_each_member's_sign": {"agree": 2, "disagree": 0}, "on_each_pair's_order": {"agree": 1, "disagree": 0}}, "HSE06 against r²SCAN": {"on_each_member's_sign": {"agree": 2, "disagree": 0}, "on_each_pair's_order": {"agree": 1, "disagree": 0}, "mean_difference": 13.0, "mean_absolute_difference_as_percent_of_the_mean_size": 2.1, "mean_absolute_difference_in_changes_between_members_as_percent_of_their_mean_size": 23.5}, "PBEsol against r²SCAN": {"on_each_member's_sign": {"agree": 2, "disagree": 0}, "on_each_pair's_order": {"agree": 1, "disagree": 0}, "mean_difference": -14.5, "mean_absolute_difference_as_percent_of_the_mean_size": 2.4, "mean_absolute_difference_in_changes_between_members_as_percent_of_their_mean_size": 5.9}, "RPBE against r²SCAN": {"on_each_member's_sign": {"agree": 2, "disagree": 0}, "on_each_pair's_order": {"agree": 1, "disagree": 0}, "mean_difference": -21.5, "mean_absolute_difference_as_percent_of_the_mean_size": 3.5, "mean_absolute_difference_in_changes_between_members_as_percent_of_their_mean_size": 5.9}}}]}